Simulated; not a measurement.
{"series": "Thermal ALD from Ti(CH3)Cl3 and Al(C2H5)3", "what_changes": "the film or its face", "about": "These values are gathered from the members' own records, and the series may have further members that aren't given here. A pair of members is compared in the methods that have both. The methods disagree on it if two put it in opposite orders, each by more than any stated margin, and it's otherwise too close to tell if one is within that margin. Signs are counted likewise. A percentage is null where the mean size is within the margin. Agreement between methods doesn't show that they're right.", "quantities": [{"quantity": "the lowest temperature at which the precursor by itself goes on depositing its metal, or a carbide, nitride, oxide or phosphide of it, in K", "methods_and_checks": ["Our own mean-field simulations of thermal ALD on one face of the film, every 25 °C from 50 to 650 °C, with rate constants from plane-wave DFT: rev-vdW-DF2's structures and vibrations, and each functional's single points. Doses are 10 Pa of the precursor for 2 s and 100 Pa of each co-reactant for 10 s. optB88-vdW is close kin to rev-vdW-DF2, and RPBE has no dispersion, which can give a molecule a false barrier to landing. The model has only the film's own surface and buries free carbon only where a quantity says so, so it can miss the decomposition that ends a real window. It assumes that by-products never return, so that an uphill cycle can run, that a dose of Si or B limits itself, and that just one layer of a compound film can react in a cycle, and mixes freely. It also assumes that H and a co-reactant's own species don't crowd the precursor's, though in DFT's layers they do. Many windows rest on that, so a note gives rev-vdW-DF2's value with shared crowding where it differs. Each cycle has its own list of steps, whose choice can change a carbon-bearing precursor's growth hundreds of times, and decide whether there is any. A full layer can jam, since a step's products need their whole size in it, which can give a false lack of growth. Growth can be very sensitive to those sizes: making one residue 7% smaller cut one cycle's a hundredfold, and giving fragments that differ only in H their own sizes, in place of one, moved some onsets by over 200 K, in several functionals alike. Growth counts as the film's where it's near its composition, the precursor doesn't go on depositing with its residues, and no one foreign solid stays favoured, with over one atom a nm² of its foreign elements on the face, through all the doses (in unlimited growth, the precursor's) of the last cycle, or of most of the last ones where they swing. One usually is after some dose, so a real film may be impure. Growth doesn't count as self-limited where a longer dose of the precursor, or of a co-reactant with Al or Zn, was found to raise the deposit steeply, to several layers. All four functionals put every checked deposition from a halide, a carbonyl or RuO4 too far uphill, by about half of its enthalpy's mean size, so a lack of growth, or etching, may be false even where they agree. This model missed our pass mark against published processes (70% of each outcome right, and temperatures within 50 K, better than guessing their median and 75% in order). So did an earlier version, whose cases guided its changes. It ran at its own doses, on flat faces, and is fitted to no case, but wasn't built blind to any. Growth counted, self-limited or not, at any temperature that the paper tried, unless one foreign solid stayed favoured. The figures are rev-vdW-DF2's. Its new cases are too few for a pass. Of 6 processes that grew the metal, it grew it in 3, but all of those are just old cases with one more dose. In 6 that grew an oxide or a nitride, it grew no metal, but nothing else either. For 7 precursors, its temperatures of decomposition were a mean 219 K from the published ones (42% of the absolute temperature; +162 K with its sign), or 120 K (23%; +40 K) if their carbon can become graphite, against 85 K for guessing their median. Many of the published ones are only upper bounds, and one is disputed. On the old cases, which are no test of the changes, it grew the metal in 19 of the 24 that did (RPBE in 4, and rev-vdW-DF2 in 2 if every adsorbate crowds every other), and wrongly in 3 of the 11 that didn't. It was off by 78 K (16%; +58 K) in 18 lowest reported temperatures of growth, against 47 K for guessing, and by 267 K (50%; +255 K) in 8 of decomposition, or 126 K (24%; +37 K) with graphite, against 86 K. Temperatures outside 50 to 650 °C count as those ends, and without graphite 9 of the 15 precursors didn't decompose below 650 °C. Most of the processes that grew the metal burn the ligands of Ru, Rh or Ir, and none confirms the model's growth from a chloride, or of a silicide or an aluminide. The model also missed our pass mark on published processes for Co, Cu, Ni, Pt, W and four nitrides, with no silicide or aluminide among them. They were listed beforehand, but the model was then changed after runs on closely related cycles, and a few weren't calculated. In rev-vdW-DF2 it grew the metal in 13 of 15 that did (7 if every adsorbate crowds every other, and 4 in RPBE), though two of those were only a Cu precursor's own decomposition. The count stayed at 13 until more of nitrogen's steps were added, which made it 14, but that came after these results had been seen, so the gain is no test. It grew the metal in just 2 of 12 more that had been set aside as poorer tests. It grew a conducting nitride in 2 of 10 that did, and only from 450 °C. Of 28 that gave an oxide, another nitride or nothing, it wrongly grew the conductor in 11 (4 with that crowding), and nothing in 14. With O₂ or O₃ as the only co-reactant, all 12 processes of Co, Cu, Ni and W really gave oxides, but it gave the metal in 7. It was off by a mean 122 K (23% of the absolute temperature; +89 K with its sign) in 11 lowest reported temperatures of growth, most of all on the nitrides, against 79 K for guessing their median. In 11 temperatures of decomposition, many only bounds and none on Cu or Ni, it was off by 264 K (51%; +264 K), or 135 K (26%; +84 K) with graphite, against 66 K. Those figures count as 650 °C the 2 that didn't grow below that, and the 7 that didn't decompose (1 with graphite)."], "members": [{"member": "Al₃Ti(110)", "note": "With shared crowding, 448 K. Any metal from the precursor by itself grows at this compound face's rates, though it would soon cover the face, so such growth may be false. The precursor's carbon has no sink in the model's main runs, so any that stays shuts the face, and limits the growth by assumption. A lack of deposition by the precursor alone, or a window's upper end, is therefore no sign that it's stable. In the other limit, if its carbon can also become graphite with no barrier, which may be too easy, the precursor alone first goes on depositing at 125 °C in rev-vdW-DF2. Only bare C atoms and chains become graphite, so any other fragments can jam the face, and delay that by over 100 K. TiCl3 leaves as fast as its vapour pressure in the model allows at 200 to 225 °C in r²SCAN+rVV10; 225 °C in optB88-vdW. That rate is an upper bound, and the pressure can be several powers of ten off, so any etching, onset or end of growth there is unsure. Near or below the simulated amounts of C*, DFT's layers rebuild the face or react, so their saturation is unsure, and a real face may go on reacting.", "r²SCAN+rVV10": 498.0, "optB88-vdW": 548.0}, {"member": "γ-TiAl(110)", "note": "No temperature can be given in rev-vdW-DF2 and optB88-vdW. With shared crowding, 523 K. Any metal from the precursor by itself grows at this compound face's rates, though it would soon cover the face, so such growth may be false. The precursor's carbon has no sink in the model's main runs, so any that stays shuts the face, and limits the growth by assumption. A lack of deposition by the precursor alone, or a window's upper end, is therefore no sign that it's stable. In the other limit, if its carbon can also become graphite with no barrier, which may be too easy, the precursor alone first goes on depositing at 175 °C in rev-vdW-DF2. Only bare C atoms and chains become graphite, so any other fragments can jam the face, and delay that by over 100 K. TiCl3 leaves as fast as its vapour pressure in the model allows at 200 °C in r²SCAN+rVV10. That rate is an upper bound, and the pressure can be several powers of ten off, so any etching, onset or end of growth there is unsure. Near or below the simulated amounts of C*, DFT's layers rebuild the face or react, so their saturation is unsure, and a real face may go on reacting."}]}, {"quantity": "the lowest temperature at which one dose of the precursor by itself leaves a C atom a nm² in broken ligands, in K", "methods_and_checks": ["Our own mean-field simulations of thermal ALD on one face of the film, every 25 °C from 50 to 650 °C, with rate constants from plane-wave DFT: rev-vdW-DF2's structures and vibrations, and each functional's single points. Doses are 10 Pa of the precursor for 2 s and 100 Pa of each co-reactant for 10 s. optB88-vdW is close kin to rev-vdW-DF2, and RPBE has no dispersion, which can give a molecule a false barrier to landing. The model has only the film's own surface and buries free carbon only where a quantity says so, so it can miss the decomposition that ends a real window. It assumes that by-products never return, so that an uphill cycle can run, that a dose of Si or B limits itself, and that just one layer of a compound film can react in a cycle, and mixes freely. It also assumes that H and a co-reactant's own species don't crowd the precursor's, though in DFT's layers they do. Many windows rest on that, so a note gives rev-vdW-DF2's value with shared crowding where it differs. Each cycle has its own list of steps, whose choice can change a carbon-bearing precursor's growth hundreds of times, and decide whether there is any. A full layer can jam, since a step's products need their whole size in it, which can give a false lack of growth. Growth can be very sensitive to those sizes: making one residue 7% smaller cut one cycle's a hundredfold, and giving fragments that differ only in H their own sizes, in place of one, moved some onsets by over 200 K, in several functionals alike. Growth counts as the film's where it's near its composition, the precursor doesn't go on depositing with its residues, and no one foreign solid stays favoured, with over one atom a nm² of its foreign elements on the face, through all the doses (in unlimited growth, the precursor's) of the last cycle, or of most of the last ones where they swing. One usually is after some dose, so a real film may be impure. Growth doesn't count as self-limited where a longer dose of the precursor, or of a co-reactant with Al or Zn, was found to raise the deposit steeply, to several layers. All four functionals put every checked deposition from a halide, a carbonyl or RuO4 too far uphill, by about half of its enthalpy's mean size, so a lack of growth, or etching, may be false even where they agree. This model missed our pass mark against published processes (70% of each outcome right, and temperatures within 50 K, better than guessing their median and 75% in order). So did an earlier version, whose cases guided its changes. It ran at its own doses, on flat faces, and is fitted to no case, but wasn't built blind to any. Growth counted, self-limited or not, at any temperature that the paper tried, unless one foreign solid stayed favoured. The figures are rev-vdW-DF2's. Its new cases are too few for a pass. Of 6 processes that grew the metal, it grew it in 3, but all of those are just old cases with one more dose. In 6 that grew an oxide or a nitride, it grew no metal, but nothing else either. For 7 precursors, its temperatures of decomposition were a mean 219 K from the published ones (42% of the absolute temperature; +162 K with its sign), or 120 K (23%; +40 K) if their carbon can become graphite, against 85 K for guessing their median. Many of the published ones are only upper bounds, and one is disputed. On the old cases, which are no test of the changes, it grew the metal in 19 of the 24 that did (RPBE in 4, and rev-vdW-DF2 in 2 if every adsorbate crowds every other), and wrongly in 3 of the 11 that didn't. It was off by 78 K (16%; +58 K) in 18 lowest reported temperatures of growth, against 47 K for guessing, and by 267 K (50%; +255 K) in 8 of decomposition, or 126 K (24%; +37 K) with graphite, against 86 K. Temperatures outside 50 to 650 °C count as those ends, and without graphite 9 of the 15 precursors didn't decompose below 650 °C. Most of the processes that grew the metal burn the ligands of Ru, Rh or Ir, and none confirms the model's growth from a chloride, or of a silicide or an aluminide. The model also missed our pass mark on published processes for Co, Cu, Ni, Pt, W and four nitrides, with no silicide or aluminide among them. They were listed beforehand, but the model was then changed after runs on closely related cycles, and a few weren't calculated. In rev-vdW-DF2 it grew the metal in 13 of 15 that did (7 if every adsorbate crowds every other, and 4 in RPBE), though two of those were only a Cu precursor's own decomposition. The count stayed at 13 until more of nitrogen's steps were added, which made it 14, but that came after these results had been seen, so the gain is no test. It grew the metal in just 2 of 12 more that had been set aside as poorer tests. It grew a conducting nitride in 2 of 10 that did, and only from 450 °C. Of 28 that gave an oxide, another nitride or nothing, it wrongly grew the conductor in 11 (4 with that crowding), and nothing in 14. With O₂ or O₃ as the only co-reactant, all 12 processes of Co, Cu, Ni and W really gave oxides, but it gave the metal in 7. It was off by a mean 122 K (23% of the absolute temperature; +89 K with its sign) in 11 lowest reported temperatures of growth, most of all on the nitrides, against 79 K for guessing their median. In 11 temperatures of decomposition, many only bounds and none on Cu or Ni, it was off by 264 K (51%; +264 K), or 135 K (26%; +84 K) with graphite, against 66 K. Those figures count as 650 °C the 2 that didn't grow below that, and the 7 that didn't decompose (1 with graphite)."], "members": [{"member": "Al₃Ti(110)", "note": "None up to 923 K in RPBE. Any metal from the precursor by itself grows at this compound face's rates, though it would soon cover the face, so such growth may be false. The precursor's carbon has no sink in the model's main runs, so any that stays shuts the face, and limits the growth by assumption. A lack of deposition by the precursor alone, or a window's upper end, is therefore no sign that it's stable. In the other limit, if its carbon can also become graphite with no barrier, which may be too easy, the precursor alone first goes on depositing at 125 °C in rev-vdW-DF2. Only bare C atoms and chains become graphite, so any other fragments can jam the face, and delay that by over 100 K. TiCl3 leaves as fast as its vapour pressure in the model allows at 200 to 225 °C in r²SCAN+rVV10; 225 °C in optB88-vdW. That rate is an upper bound, and the pressure can be several powers of ten off, so any etching, onset or end of growth there is unsure. Near or below the simulated amounts of C*, DFT's layers rebuild the face or react, so their saturation is unsure, and a real face may go on reacting."}, {"member": "γ-TiAl(110)", "note": "Any metal from the precursor by itself grows at this compound face's rates, though it would soon cover the face, so such growth may be false. The precursor's carbon has no sink in the model's main runs, so any that stays shuts the face, and limits the growth by assumption. A lack of deposition by the precursor alone, or a window's upper end, is therefore no sign that it's stable. In the other limit, if its carbon can also become graphite with no barrier, which may be too easy, the precursor alone first goes on depositing at 175 °C in rev-vdW-DF2. Only bare C atoms and chains become graphite, so any other fragments can jam the face, and delay that by over 100 K. TiCl3 leaves as fast as its vapour pressure in the model allows at 200 °C in r²SCAN+rVV10. That rate is an upper bound, and the pressure can be several powers of ten off, so any etching, onset or end of growth there is unsure. Near or below the simulated amounts of C*, DFT's layers rebuild the face or react, so their saturation is unsure, and a real face may go on reacting."}]}, {"quantity": "the lowest temperature at which the precursor by itself goes on depositing if its carbon can also become graphite with no barrier, in K", "methods_and_checks": ["Our own mean-field simulations of thermal ALD on one face of the film, every 25 °C from 50 to 650 °C, with rate constants from plane-wave DFT: rev-vdW-DF2's structures and vibrations, and each functional's single points. Doses are 10 Pa of the precursor for 2 s and 100 Pa of each co-reactant for 10 s. optB88-vdW is close kin to rev-vdW-DF2, and RPBE has no dispersion, which can give a molecule a false barrier to landing. The model has only the film's own surface and buries free carbon only where a quantity says so, so it can miss the decomposition that ends a real window. It assumes that by-products never return, so that an uphill cycle can run, that a dose of Si or B limits itself, and that just one layer of a compound film can react in a cycle, and mixes freely. It also assumes that H and a co-reactant's own species don't crowd the precursor's, though in DFT's layers they do. Many windows rest on that, so a note gives rev-vdW-DF2's value with shared crowding where it differs. Each cycle has its own list of steps, whose choice can change a carbon-bearing precursor's growth hundreds of times, and decide whether there is any. A full layer can jam, since a step's products need their whole size in it, which can give a false lack of growth. Growth can be very sensitive to those sizes: making one residue 7% smaller cut one cycle's a hundredfold, and giving fragments that differ only in H their own sizes, in place of one, moved some onsets by over 200 K, in several functionals alike. Growth counts as the film's where it's near its composition, the precursor doesn't go on depositing with its residues, and no one foreign solid stays favoured, with over one atom a nm² of its foreign elements on the face, through all the doses (in unlimited growth, the precursor's) of the last cycle, or of most of the last ones where they swing. One usually is after some dose, so a real film may be impure. Growth doesn't count as self-limited where a longer dose of the precursor, or of a co-reactant with Al or Zn, was found to raise the deposit steeply, to several layers. All four functionals put every checked deposition from a halide, a carbonyl or RuO4 too far uphill, by about half of its enthalpy's mean size, so a lack of growth, or etching, may be false even where they agree. This model missed our pass mark against published processes (70% of each outcome right, and temperatures within 50 K, better than guessing their median and 75% in order). So did an earlier version, whose cases guided its changes. It ran at its own doses, on flat faces, and is fitted to no case, but wasn't built blind to any. Growth counted, self-limited or not, at any temperature that the paper tried, unless one foreign solid stayed favoured. The figures are rev-vdW-DF2's. Its new cases are too few for a pass. Of 6 processes that grew the metal, it grew it in 3, but all of those are just old cases with one more dose. In 6 that grew an oxide or a nitride, it grew no metal, but nothing else either. For 7 precursors, its temperatures of decomposition were a mean 219 K from the published ones (42% of the absolute temperature; +162 K with its sign), or 120 K (23%; +40 K) if their carbon can become graphite, against 85 K for guessing their median. Many of the published ones are only upper bounds, and one is disputed. On the old cases, which are no test of the changes, it grew the metal in 19 of the 24 that did (RPBE in 4, and rev-vdW-DF2 in 2 if every adsorbate crowds every other), and wrongly in 3 of the 11 that didn't. It was off by 78 K (16%; +58 K) in 18 lowest reported temperatures of growth, against 47 K for guessing, and by 267 K (50%; +255 K) in 8 of decomposition, or 126 K (24%; +37 K) with graphite, against 86 K. Temperatures outside 50 to 650 °C count as those ends, and without graphite 9 of the 15 precursors didn't decompose below 650 °C. Most of the processes that grew the metal burn the ligands of Ru, Rh or Ir, and none confirms the model's growth from a chloride, or of a silicide or an aluminide. The model also missed our pass mark on published processes for Co, Cu, Ni, Pt, W and four nitrides, with no silicide or aluminide among them. They were listed beforehand, but the model was then changed after runs on closely related cycles, and a few weren't calculated. In rev-vdW-DF2 it grew the metal in 13 of 15 that did (7 if every adsorbate crowds every other, and 4 in RPBE), though two of those were only a Cu precursor's own decomposition. The count stayed at 13 until more of nitrogen's steps were added, which made it 14, but that came after these results had been seen, so the gain is no test. It grew the metal in just 2 of 12 more that had been set aside as poorer tests. It grew a conducting nitride in 2 of 10 that did, and only from 450 °C. Of 28 that gave an oxide, another nitride or nothing, it wrongly grew the conductor in 11 (4 with that crowding), and nothing in 14. With O₂ or O₃ as the only co-reactant, all 12 processes of Co, Cu, Ni and W really gave oxides, but it gave the metal in 7. It was off by a mean 122 K (23% of the absolute temperature; +89 K with its sign) in 11 lowest reported temperatures of growth, most of all on the nitrides, against 79 K for guessing their median. In 11 temperatures of decomposition, many only bounds and none on Cu or Ni, it was off by 264 K (51%; +264 K), or 135 K (26%; +84 K) with graphite, against 66 K. Those figures count as 650 °C the 2 that didn't grow below that, and the 7 that didn't decompose (1 with graphite)."], "members": [{"member": "Al₃Ti(110)", "note": "Any metal from the precursor by itself grows at this compound face's rates, though it would soon cover the face, so such growth may be false. The precursor's carbon has no sink in the model's main runs, so any that stays shuts the face, and limits the growth by assumption. A lack of deposition by the precursor alone, or a window's upper end, is therefore no sign that it's stable. In the other limit, if its carbon can also become graphite with no barrier, which may be too easy, the precursor alone first goes on depositing at 125 °C in rev-vdW-DF2. Only bare C atoms and chains become graphite, so any other fragments can jam the face, and delay that by over 100 K. TiCl3 leaves as fast as its vapour pressure in the model allows at 200 to 225 °C in r²SCAN+rVV10; 225 °C in optB88-vdW. That rate is an upper bound, and the pressure can be several powers of ten off, so any etching, onset or end of growth there is unsure. Near or below the simulated amounts of C*, DFT's layers rebuild the face or react, so their saturation is unsure, and a real face may go on reacting."}, {"member": "γ-TiAl(110)", "note": "With shared crowding, 498 K. Any metal from the precursor by itself grows at this compound face's rates, though it would soon cover the face, so such growth may be false. The precursor's carbon has no sink in the model's main runs, so any that stays shuts the face, and limits the growth by assumption. A lack of deposition by the precursor alone, or a window's upper end, is therefore no sign that it's stable. In the other limit, if its carbon can also become graphite with no barrier, which may be too easy, the precursor alone first goes on depositing at 175 °C in rev-vdW-DF2. Only bare C atoms and chains become graphite, so any other fragments can jam the face, and delay that by over 100 K. TiCl3 leaves as fast as its vapour pressure in the model allows at 200 °C in r²SCAN+rVV10. That rate is an upper bound, and the pressure can be several powers of ten off, so any etching, onset or end of growth there is unsure. Near or below the simulated amounts of C*, DFT's layers rebuild the face or react, so their saturation is unsure, and a real face may go on reacting.", "rev-vdW-DF2": 448.0, "optB88-vdW": 448.0}]}, {"quantity": "the width of the film's window of self-limited growth up to 400 °C, in K (25 for each temperature in it)", "methods_and_checks": ["Our own mean-field simulations of thermal ALD on one face of the film, every 25 °C from 50 to 650 °C, with rate constants from plane-wave DFT: rev-vdW-DF2's structures and vibrations, and each functional's single points. Doses are 10 Pa of the precursor for 2 s and 100 Pa of each co-reactant for 10 s. optB88-vdW is close kin to rev-vdW-DF2, and RPBE has no dispersion, which can give a molecule a false barrier to landing. The model has only the film's own surface and buries free carbon only where a quantity says so, so it can miss the decomposition that ends a real window. It assumes that by-products never return, so that an uphill cycle can run, that a dose of Si or B limits itself, and that just one layer of a compound film can react in a cycle, and mixes freely. It also assumes that H and a co-reactant's own species don't crowd the precursor's, though in DFT's layers they do. Many windows rest on that, so a note gives rev-vdW-DF2's value with shared crowding where it differs. Each cycle has its own list of steps, whose choice can change a carbon-bearing precursor's growth hundreds of times, and decide whether there is any. A full layer can jam, since a step's products need their whole size in it, which can give a false lack of growth. Growth can be very sensitive to those sizes: making one residue 7% smaller cut one cycle's a hundredfold, and giving fragments that differ only in H their own sizes, in place of one, moved some onsets by over 200 K, in several functionals alike. Growth counts as the film's where it's near its composition, the precursor doesn't go on depositing with its residues, and no one foreign solid stays favoured, with over one atom a nm² of its foreign elements on the face, through all the doses (in unlimited growth, the precursor's) of the last cycle, or of most of the last ones where they swing. One usually is after some dose, so a real film may be impure. Growth doesn't count as self-limited where a longer dose of the precursor, or of a co-reactant with Al or Zn, was found to raise the deposit steeply, to several layers. All four functionals put every checked deposition from a halide, a carbonyl or RuO4 too far uphill, by about half of its enthalpy's mean size, so a lack of growth, or etching, may be false even where they agree. This model missed our pass mark against published processes (70% of each outcome right, and temperatures within 50 K, better than guessing their median and 75% in order). So did an earlier version, whose cases guided its changes. It ran at its own doses, on flat faces, and is fitted to no case, but wasn't built blind to any. Growth counted, self-limited or not, at any temperature that the paper tried, unless one foreign solid stayed favoured. The figures are rev-vdW-DF2's. Its new cases are too few for a pass. Of 6 processes that grew the metal, it grew it in 3, but all of those are just old cases with one more dose. In 6 that grew an oxide or a nitride, it grew no metal, but nothing else either. For 7 precursors, its temperatures of decomposition were a mean 219 K from the published ones (42% of the absolute temperature; +162 K with its sign), or 120 K (23%; +40 K) if their carbon can become graphite, against 85 K for guessing their median. Many of the published ones are only upper bounds, and one is disputed. On the old cases, which are no test of the changes, it grew the metal in 19 of the 24 that did (RPBE in 4, and rev-vdW-DF2 in 2 if every adsorbate crowds every other), and wrongly in 3 of the 11 that didn't. It was off by 78 K (16%; +58 K) in 18 lowest reported temperatures of growth, against 47 K for guessing, and by 267 K (50%; +255 K) in 8 of decomposition, or 126 K (24%; +37 K) with graphite, against 86 K. Temperatures outside 50 to 650 °C count as those ends, and without graphite 9 of the 15 precursors didn't decompose below 650 °C. Most of the processes that grew the metal burn the ligands of Ru, Rh or Ir, and none confirms the model's growth from a chloride, or of a silicide or an aluminide. The model also missed our pass mark on published processes for Co, Cu, Ni, Pt, W and four nitrides, with no silicide or aluminide among them. They were listed beforehand, but the model was then changed after runs on closely related cycles, and a few weren't calculated. In rev-vdW-DF2 it grew the metal in 13 of 15 that did (7 if every adsorbate crowds every other, and 4 in RPBE), though two of those were only a Cu precursor's own decomposition. The count stayed at 13 until more of nitrogen's steps were added, which made it 14, but that came after these results had been seen, so the gain is no test. It grew the metal in just 2 of 12 more that had been set aside as poorer tests. It grew a conducting nitride in 2 of 10 that did, and only from 450 °C. Of 28 that gave an oxide, another nitride or nothing, it wrongly grew the conductor in 11 (4 with that crowding), and nothing in 14. With O₂ or O₃ as the only co-reactant, all 12 processes of Co, Cu, Ni and W really gave oxides, but it gave the metal in 7. It was off by a mean 122 K (23% of the absolute temperature; +89 K with its sign) in 11 lowest reported temperatures of growth, most of all on the nitrides, against 79 K for guessing their median. In 11 temperatures of decomposition, many only bounds and none on Cu or Ni, it was off by 264 K (51%; +264 K), or 135 K (26%; +84 K) with graphite, against 66 K. Those figures count as 650 °C the 2 that didn't grow below that, and the 7 that didn't decompose (1 with graphite)."], "members": [{"member": "Al₃Ti(110)", "note": "Any metal from the precursor by itself grows at this compound face's rates, though it would soon cover the face, so such growth may be false. The precursor's carbon has no sink in the model's main runs, so any that stays shuts the face, and limits the growth by assumption. A lack of deposition by the precursor alone, or a window's upper end, is therefore no sign that it's stable. In the other limit, if its carbon can also become graphite with no barrier, which may be too easy, the precursor alone first goes on depositing at 125 °C in rev-vdW-DF2. Only bare C atoms and chains become graphite, so any other fragments can jam the face, and delay that by over 100 K. TiCl3 leaves as fast as its vapour pressure in the model allows at 200 to 225 °C in r²SCAN+rVV10; 225 °C in optB88-vdW. That rate is an upper bound, and the pressure can be several powers of ten off, so any etching, onset or end of growth there is unsure. Near or below the simulated amounts of C*, DFT's layers rebuild the face or react, so their saturation is unsure, and a real face may go on reacting.", "rev-vdW-DF2": 0.0, "r²SCAN+rVV10": 0.0, "optB88-vdW": 0.0, "RPBE": 0.0}, {"member": "γ-TiAl(110)", "note": "Any metal from the precursor by itself grows at this compound face's rates, though it would soon cover the face, so such growth may be false. The precursor's carbon has no sink in the model's main runs, so any that stays shuts the face, and limits the growth by assumption. A lack of deposition by the precursor alone, or a window's upper end, is therefore no sign that it's stable. In the other limit, if its carbon can also become graphite with no barrier, which may be too easy, the precursor alone first goes on depositing at 175 °C in rev-vdW-DF2. Only bare C atoms and chains become graphite, so any other fragments can jam the face, and delay that by over 100 K. TiCl3 leaves as fast as its vapour pressure in the model allows at 200 °C in r²SCAN+rVV10. That rate is an upper bound, and the pressure can be several powers of ten off, so any etching, onset or end of growth there is unsure. Near or below the simulated amounts of C*, DFT's layers rebuild the face or react, so their saturation is unsure, and a real face may go on reacting.", "rev-vdW-DF2": 0.0, "r²SCAN+rVV10": 0.0, "optB88-vdW": 0.0, "RPBE": 0.0}], "agreement": {"margin": 25.0, "all methods but RPBE": {"on_each_member's_sign": {"agree": 0, "disagree": 0, "too_close_to_tell": 2}, "on_each_pair's_order": {"agree": 0, "disagree": 0, "too_close_to_tell": 1}}, "all methods": {"on_each_member's_sign": {"agree": 0, "disagree": 0, "too_close_to_tell": 2}, "on_each_pair's_order": {"agree": 0, "disagree": 0, "too_close_to_tell": 1}}, "r²SCAN+rVV10 against rev-vdW-DF2": {"on_each_member's_sign": {"agree": 0, "disagree": 0, "too_close_to_tell": 2}, "on_each_pair's_order": {"agree": 0, "disagree": 0, "too_close_to_tell": 1}, "mean_difference": 0.0, "mean_absolute_difference_as_percent_of_the_mean_size": null, "mean_absolute_difference_in_changes_between_members_as_percent_of_their_mean_size": null}, "optB88-vdW against rev-vdW-DF2": {"on_each_member's_sign": {"agree": 0, "disagree": 0, "too_close_to_tell": 2}, "on_each_pair's_order": {"agree": 0, "disagree": 0, "too_close_to_tell": 1}, "mean_difference": 0.0, "mean_absolute_difference_as_percent_of_the_mean_size": null, "mean_absolute_difference_in_changes_between_members_as_percent_of_their_mean_size": null}, "RPBE against rev-vdW-DF2": {"on_each_member's_sign": {"agree": 0, "disagree": 0, "too_close_to_tell": 2}, "on_each_pair's_order": {"agree": 0, "disagree": 0, "too_close_to_tell": 1}, "mean_difference": 0.0, "mean_absolute_difference_as_percent_of_the_mean_size": null, "mean_absolute_difference_in_changes_between_members_as_percent_of_their_mean_size": null}}}]}